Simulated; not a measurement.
{"material": "Pm-3m NdHg(111) on C2/c Nb₂O₅(100)", "family": "metals on semiconductors and insulators", "design": {"substrate": "Nb2O5", "film": "NdHg", "fit": 1}, "method": "One abrupt interface between two stoichiometric slabs in vacuum, at 0 K, with the film strained to the substrate. Indices are on the axes of each space group's standard setting. Each crystal was relaxed beforehand in r²SCAN+rVV10 in VASP. The learned potential PET-MAD ranked its faces and endings, and with D3 chose the arrangement, and but for magnetic metals and some other magnets set the film's thinning and inner displacements and each slab's far face, which DFT holds as they are. r²SCAN+rVV10 in our DFT code (PAW, 480 eV, dipole correction) relaxed up to 6 Å on each side of the interface, and the same atoms of each slab alone, for up to three pairs of endings. The values are those of the pair with the highest work of separation less the cost of its two cuts, which is the potential's less what the bare slabs gain in DFT. Band edges are those of the unstrained bulk crystals in HSE06, plus any spin–orbit shift from r²SCAN in VASP, lined up by the atoms' potentials in each slab's middle, and followed to the interface along any field there.", "check_against_measurements": {"summary": "The barriers were compared with published measurements on 249 pairs, whatever face was measured and with a pair's two barriers related by its measured gap, and were 0.45 eV off for electrons and 0.53 for holes (root mean square), with the largest misses on wide gaps. Their differences between two substrates under one metal beat predicting none, though for electrons only narrowly without the gaps of over 5 eV, but those between two metals on one substrate didn't: they were 0.44 eV off against 0.38, though 70% of those measured at 0.2 eV or more had the right sign. The works were compared with those of 62 pairs, mostly from liquid drops on ceramics or glass and then raised by 28% (the median by which the solid metals' calculated surface energies exceed their liquids' measured surface tensions), and were 0.76 J/m² too high on average, most of all on nitrides, SiC and diamond, and their differences were worse than predicting none (1.04 against 0.54 J/m²). The dipole is unchecked. Where two metals' barriers were calculated to differ by 0.65 eV or more, the measured difference was typically a third of that, so a ranking of metals is the calculation's, and may not hold in real contacts. The 25 electron barriers that were calculated at 0.6 eV or less, with 1.5 eV or more for holes, were 0.5 eV too low on average. About a fifth of the library was added after this comparison: most of its magnets, ordered alloys and semimetals, every crystal of over 24 atoms, and those with Pr, Nd or a noble gas. Eleven electron barriers with those metals, seven of them Cr's, were then 0.77 eV off, or 0.43 without Cr on BN, which was 2.2 eV too low. Three more were stopped unfinished.", "properties": {"electron barrier": {"bar": "missed, with an error in a change of substrate of 0.63 eV, against a bar of 0.40 and 1.31 for predicting no change", "least_change_taken_as_resolved": "0.65 eV"}, "hole barrier": {"bar": "missed, with an error in a change of substrate of 0.80 eV, against a bar of 0.40 and 1.71 for predicting no change", "least_change_taken_as_resolved": "0.8 eV"}}, "failed": {"a barrier's change between two metals on one substrate": "an error of 0.44 eV, against a bar of 0.40 and 0.38 for predicting no change", "work of separation": "an error in a change of 1.04 J/m², against a bar of 0.45 and 0.54 for predicting no change"}}, "known_limit": "Against measurements of liquid metals on crystals with a gap, this method's works of separation did worse than predicting no change. They are those of ideal, clean faces, and can be many times the measured ones, above all on diamond, SiC and nitrides. Our DFT code often warns that a k-mesh, which is shifted off Γ, lacks the crystal's symmetry. For 107 bulk crystals with that warning, the HSE06 gaps were within 0.1 eV of VASP's. Its effect on the slabs is untested.", "warnings": ["The 4f electrons of Nd are held in the core, as for a trivalent atom, by pslibrary's PAW files with an added f projector that was set by agreement with VASP.", "Nothing tests how far the two crystals would react in time, or whether this interface could be grown. Other faces, endings or oxygen contents can give very different values."], "caution": "Some of these results are doubtful; see the notes after them.", "substrate": {"formula": "Nb2O5", "space_group": "C2/c", "lattice_lengths_A": [12.77, 4.868, 5.545], "face": "(100)", "cells_in_the_ending": 1, "outer_planes_before_relaxing": "O₂, Nb₂ at 0.8 Å, O₂ at 1.2 Å, O₂ at 2.5 Å", "on_the_relaxed_bare_face": "each element's outermost atom lies at a depth of 0.0 Å for O and 0.8 Å for Nb", "hse06_gap_eV": 4.11, "r2scan_rvv10_gap_without_spin_orbit_coupling_eV": 3.09, "spin_orbit_coupling_included": true, "bare_ionisation_energy_eV": 8.83, "bare_electron_affinity_eV": 4.72}, "film": {"formula": "NdHg", "space_group": "Pm-3m", "lattice_lengths_A": [3.8, 3.8, 3.8], "face": "(111)", "cells_in_the_ending": 1, "outer_planes_before_relaxing": "Nd, Hg at 1.1 Å, Nd at 2.2 Å", "on_the_relaxed_bare_face": "each element's outermost atom lies at a depth of 0.0 Å for Nd and 0.7 Å for Hg", "note": "The lattice lengths are the unstrained crystal's, and the bare levels the strained film's.", "bare_work_function_eV": 2.72}, "fit": "2 cells of NdHg(111) on 2 of Nb₂O₅(100), with [10-1] along [001], in 54.0 Å² and 108 atoms; the film is strained by +4.6% and +3.2% in the plane and −2.9% along its normal", "values": {"electron_barrier_eV": 0.23, "hole_barrier_eV": 3.88, "work_of_separation_J_per_m2": 1.96, "shortest_distance_across_A": 2.31, "interface_dipole_eV": -2.23}, "standard_errors": {"electron_barrier_eV": 0.2, "hole_barrier_eV": 0.2, "interface_dipole_eV": 0.2}, "definitions": {"electron_barrier_eV": "The substrate's conduction edge less the Fermi level.", "hole_barrier_eV": "The Fermi level less the substrate's valence edge.", "work_of_separation_J_per_m2": "The energy to part the interface into two relaxed slabs, with the film still strained.", "shortest_distance_across_A": "The shortest distance between an atom of the substrate and one of the film.", "interface_dipole_eV": "How far joining raises the film's levels against the substrate's, from where a common vacuum level puts them.", "standard_errors": "Rough allowances for tied endings, a field in a slab, charge in r²SCAN's bands or a semimetal's gap on the k-mesh. They aren't statistical, and leave out the method's own error."}, "search": ["the learned potential PET-MAD, with D3's dispersion, relaxed 32 placings of 2 pairs of endings, and has a work of separation of 2.11 J/m² for this one", "Nb₂O₅ ends, before relaxing and in one cell of its face, in O₂, Nb₂ at 0.8 Å, O₂ at 1.2 Å, O₂ at 2.5 Å", "NdHg ends, before relaxing and in one cell of its face, in Nd, Hg at 1.1 Å, Nd at 2.2 Å", "the potential has no spin, and was given La in place of Nd"], "other_endings": ["in the same DFT with NdHg ending in Hg, Nd at 1.1 Å, Hg at 2.2 Å, which ranks 0.56 J/m² behind: electron barrier 0.25 eV, hole barrier 3.85 eV, dipole −1.41 eV and work of separation 1.42 J/m², with a bare work function of 3.56 eV for NdHg and Nd–O nearest across (its joined cell's furthest atom, of O, moved 1.07 Å; less sure, for charge in r²SCAN's own bands and states deep in a bare slab's gap)"], "bonding": "shortest distance across 2.31 Å (Nd–O, the film's atom first); contacts within 1.17 times their covalent radii and 0.7 Å of both atoms' shortest: Nd–O 14.8 per nm² at 2.31–2.56 Å", "structure": {"cell_A": [[0.0, 5.545, 0.0], [-9.736, 0.0, 0.0], [0.0, 0.0, 44.8]], "symbols": "O O Nb Nb O O O O O O Nb Nb O O O O Nb Nb O O O O O O Nb Nb O O O O Nb Nb O O O O O O Nb Nb O O O O Nb Nb O O O O O O Nb Nb O O O O Nb Nb O O O O O O Nb Nb O O O O Nb Nb O O O O O O Nb Nb O O Hg Nd Hg Nd Hg Nd Hg Nd Hg Nd Hg Nd Hg Nd Hg Nd Hg Nd Hg Nd Hg Nd Hg Nd", "substrate_atoms": 84, "positions_from_the_learned_potential_A": [[-4.73, 5.12, 6.65], [-0.14, 2.35, 6.64], [-3.79, 3.54, 7.44], [-1.09, 0.77, 7.44], [-2.54, 2.12, 7.43], [-2.33, 4.9, 7.43], [-0.51, 0.87, 9.24], [-4.36, 3.64, 9.24], [-2.15, 2.78, 10.57], [-2.72, 0.01, 10.57], [-1.18, 1.32, 10.97], [-3.68, 4.09, 10.97], [-0.35, 4.97, 11.78], [-4.52, 2.2, 11.78], [-2.08, 1.14, 12.87], [-2.79, 3.91, 12.87], [-1.26, 4.81, 13.69], [-3.61, 2.03, 13.69], [-0.28, 3.34, 14.07], [-4.59, 0.57, 14.07], [-2.92, 2.5, 15.41], [-1.95, 5.27, 15.41], [-4.59, 4.43, 16.75], [-0.28, 1.66, 16.75], [-3.61, 2.97, 17.13], [-1.26, 0.19, 17.13], [-2.79, 1.09, 17.94], [-2.08, 3.86, 17.94], [-4.51, 2.82, 19.08], [-0.36, 0.06, 19.08], [-3.66, 0.9, 19.75], [-1.21, 3.68, 19.75], [-2.74, 4.98, 20.28], [-2.14, 2.21, 20.28], [-0.33, 4.16, 21.48], [-4.54, 1.39, 21.47], [-2.25, 0.37, 22.93], [-2.6, 3.14, 22.94], [-1.17, 4.33, 23.08], [-3.68, 1.55, 23.06], [-0.2, 2.9, 24.16], [-4.65, 0.12, 24.13], [-9.59, 5.12, 6.65], [-5.01, 2.35, 6.64], [-8.66, 3.54, 7.44], [-5.95, 0.77, 7.44], [-7.41, 2.12, 7.43], [-7.2, 4.9, 7.43], [-5.38, 0.87, 9.24], [-9.22, 3.64, 9.24], [-7.02, 2.78, 10.57], [-7.58, 0.01, 10.57], [-6.05, 1.32, 10.97], [-8.55, 4.09, 10.97], [-5.22, 4.97, 11.78], [-9.38, 2.2, 11.78], [-6.95, 1.14, 12.87], [-7.65, 3.91, 12.87], [-6.13, 4.81, 13.69], [-8.48, 2.03, 13.69], [-5.14, 3.34, 14.07], [-9.46, 0.57, 14.07], [-7.79, 2.5, 15.41], [-6.82, 5.27, 15.41], [-9.46, 4.43, 16.75], [-5.14, 1.66, 16.75], [-8.48, 2.97, 17.13], [-6.13, 0.19, 17.13], [-7.65, 1.09, 17.94], [-6.95, 3.86, 17.94], [-9.39, 2.79, 19.07], [-5.21, 0.01, 19.07], [-8.53, 0.93, 19.86], [-6.08, 3.7, 19.84], [-7.57, 5.01, 20.23], [-7.04, 2.23, 20.23], [-5.67, 4.08, 21.82], [-8.91, 1.29, 21.86], [-7.28, 0.02, 24.24], [-7.3, 2.8, 24.23], [-5.89, 4.21, 23.63], [-8.7, 1.44, 23.67], [-4.71, 2.77, 24.29], [-0.17, 0.01, 24.34], [-6.65, 4.14, 38.16], [-8.3, 1.37, 37.27], [-0.2, 4.15, 36.28], [-6.7, 4.15, 35.03], [-8.33, 1.39, 34.04], [-0.22, 4.16, 32.85], [-6.71, 4.16, 31.79], [-8.48, 1.39, 30.77], [-0.19, 4.15, 29.11], [-6.59, 4.18, 28.75], [-8.42, 1.4, 27.64], [-8.76, 4.17, 25.81], [-1.79, 1.37, 38.16], [-3.44, 4.14, 37.27], [-5.06, 1.38, 36.28], [-1.83, 1.38, 35.03], [-3.46, 4.16, 34.04], [-5.09, 1.39, 32.85], [-1.84, 1.39, 31.79], [-3.27, 4.16, 30.69], [-4.97, 1.4, 29.34], [-1.87, 1.38, 28.26], [-3.59, 4.16, 27.49], [-5.8, 1.39, 25.81]], "relaxed_positions_A": [[-4.73, 5.12, 6.65], [-0.14, 2.35, 6.64], [-3.79, 3.54, 7.44], [-1.09, 0.77, 7.44], [-2.54, 2.12, 7.43], [-2.33, 4.9, 7.43], [-0.51, 0.87, 9.24], [-4.36, 3.64, 9.24], [-2.15, 2.78, 10.57], [-2.72, 0.01, 10.57], [-1.18, 1.32, 10.97], [-3.68, 4.09, 10.97], [-0.35, 4.97, 11.78], [-4.52, 2.2, 11.78], [-2.08, 1.14, 12.87], [-2.79, 3.91, 12.87], [-1.26, 4.81, 13.69], [-3.61, 2.03, 13.69], [-0.28, 3.34, 14.07], [-4.59, 0.57, 14.07], [-2.92, 2.5, 15.41], [-1.95, 5.27, 15.41], [-4.59, 4.43, 16.75], [-0.28, 1.66, 16.75], [-3.61, 2.97, 17.13], [-1.26, 0.19, 17.13], [-2.79, 1.09, 17.94], [-2.08, 3.86, 17.94], [-4.51, 2.84, 19.06], [-0.36, 0.06, 19.06], [-3.67, 0.94, 19.77], [-1.2, 3.71, 19.77], [-2.73, 5.0, 20.27], [-2.15, 2.23, 20.27], [-0.32, 4.18, 21.48], [-4.56, 1.41, 21.47], [-2.31, 0.32, 22.97], [-2.56, 3.09, 22.97], [-1.18, 4.34, 23.09], [-3.7, 1.57, 23.08], [-0.2, 2.92, 24.18], [-4.67, 0.15, 24.17], [-9.59, 5.12, 6.65], [-5.01, 2.35, 6.64], [-8.66, 3.54, 7.44], [-5.95, 0.77, 7.44], [-7.41, 2.12, 7.43], [-7.2, 4.9, 7.43], [-5.38, 0.87, 9.24], [-9.22, 3.64, 9.24], [-7.02, 2.78, 10.57], [-7.58, 0.01, 10.57], [-6.05, 1.32, 10.97], [-8.55, 4.09, 10.97], [-5.22, 4.97, 11.78], [-9.38, 2.2, 11.78], [-6.95, 1.14, 12.87], [-7.65, 3.91, 12.87], [-6.13, 4.81, 13.69], [-8.48, 2.03, 13.69], [-5.14, 3.34, 14.07], [-9.46, 0.57, 14.07], [-7.79, 2.5, 15.41], [-6.82, 5.27, 15.41], [-9.46, 4.43, 16.75], [-5.14, 1.66, 16.75], [-8.48, 2.97, 17.13], [-6.13, 0.19, 17.13], [-7.65, 1.09, 17.94], [-6.95, 3.86, 17.94], [-9.39, 2.8, 19.04], [-5.22, 0.02, 19.04], [-8.54, 0.97, 19.87], [-6.06, 3.74, 19.87], [-7.55, 5.05, 20.23], [-7.06, 2.28, 20.23], [-5.64, 4.1, 21.84], [-8.97, 1.32, 21.85], [-7.29, 0.08, 24.13], [-7.3, 2.85, 24.13], [-5.87, 4.25, 23.67], [-8.73, 1.48, 23.67], [-4.71, 2.8, 24.3], [-0.16, 0.04, 24.31], [-6.63, 4.2, 37.8], [-8.28, 1.43, 36.92], [-0.17, 4.2, 35.93], [-6.67, 4.21, 34.67], [-8.3, 1.44, 33.68], [-0.19, 4.22, 32.5], [-6.68, 4.22, 31.43], [-8.42, 1.44, 30.5], [-0.08, 4.22, 28.98], [-6.5, 4.23, 28.5], [-8.5, 1.45, 27.45], [-8.68, 4.22, 25.72], [-1.76, 1.43, 37.8], [-3.41, 4.2, 36.92], [-5.04, 1.43, 35.93], [-1.81, 1.43, 34.67], [-3.43, 4.22, 33.68], [-5.06, 1.44, 32.5], [-1.82, 1.44, 31.43], [-3.26, 4.22, 30.44], [-5.01, 1.45, 29.21], [-1.87, 1.45, 28.23], [-3.58, 4.23, 27.31], [-5.9, 1.44, 25.75]], "largest_force_eV_per_A": 0.057}, "notes_on_the_results": {"warnings": ["Alone, the slab of Nb₂O₅ has states deep in its gap, as a face that isn't fully reconstructed does. Its bare levels, the dipole and the work may therefore be far from a real surface's, and so may the line-up where the crystals hardly bond.", "The Fermi level has reached r²SCAN's own conduction band, whose carriers hold it back, so the barriers are less sure. The edges are read just behind the relaxed atoms.", "The joined cell has rearranged, moving an atom of O in Nb₂O₅ by 1.3 Å and an atom of Nd in NdHg by 1.3 Å, and another search could end elsewhere."]}, "run_times": ["structure search with the learned potential PET-MAD and D3 (108 atoms): 143 s on 16 vCPUs (Intel Xeon).", "r²SCAN+rVV10 potentials and edges of a bulk crystal in our DFT code (14 atoms): 8 s on 16 vCPUs (Intel Xeon).", "HSE06 band edges of a bulk crystal in our DFT code (14 atoms): 19 s on 16 vCPUs (Intel Xeon).", "r²SCAN+rVV10 relaxation of a slab in our DFT code, 5 runs (24 to 108 atoms): 38 to 439 s each on 16 vCPUs (AMD EPYC).", "r²SCAN+rVV10 single point of a slab in our DFT code, 5 runs (24 to 108 atoms): 45 to 237 s each on 16 vCPUs (AMD EPYC)."]}